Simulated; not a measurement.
{"formula": "Fr5TlCl6", "space_group": "C2/m", "property": "Bader charges", "method": {"name": "r²SCAN+rVV10, with Bader's analysis of the density", "program": "our DFT code", "known_error": "In our tests on over 100 crystals, our DFT code's and VASP's mean charges of an element differed by 0.01 e in the median, and by about 0.3 e at most, in perchlorates, where our DFT code's match a calculation with all the electrons."}, "notes": ["A Bader charge is not an oxidation state: in a salt it's usually smaller, and in an alloy it also counts how the atoms share the space.", "Our own script averages the atoms' charges, and gives any maximum of the density on a bond between two like atoms of a non-metal or metalloid to those atoms.", "The values leave out spin–orbit coupling.", "The remaining notes are on the crystal's structure and ground state.", "Nearly all the compounds of Fr from which the hull is built are copies of like elements' compounds, so a missing competing phase is likelier than usual.", "Without spin–orbit coupling, the gap in r²SCAN+rVV10 of a halide of Tl or Pb is typically about 10% too narrow.", "With spin–orbit coupling a gap in r²SCAN+rVV10 is usually too narrow, so it needn't be nearer the real one than the gap without."], "values": {"mean_charges_e": {"Fr": 0.86, "Tl": 0.73, "Cl": -0.84}, "mean_basin_volumes_Å3": {"Fr": 44.6, "Tl": 35.0, "Cl": 38.3}}, "structure": {"cell": {"a": 8.52, "b": 14.722, "c": 8.487, "beta": 109.55}, "sites": [["Fr", "2a", 0, 0, 0], ["Fr", "4g", 0, 0.328, 0], ["Fr", "4h", 0, 0.1648, 0.5], ["Tl", "2d", 0, 0.5, 0.5], ["Cl", "4i", 0.2687, 0, 0.7446], ["Cl", "8j", 0.2351, 0.3431, 0.7368]], "relaxed_in": "r²SCAN+rVV10", "starting_structure": "a guess, made by putting other elements into another crystal's structure, with its cell estimated from like compounds, by learned potentials and a fit to DFT's volumes"}, "ground_state": {"method": "r²SCAN+rVV10", "program": "our DFT code", "energy_above_hull_meV_per_atom": 54, "magnetic_order": "none"}, "notes_on_the_results": {"notes": ["The basins leave out 3% of the cell, where the density is under 0.001 electrons per bohr³."]}, "run_times": {"this_property": ["Our DFT code, r²SCAN+rVV10 single point with Bader charges (12 atoms, 100 k-points): 21 s on 16 vCPUs (Intel Xeon)."]}}